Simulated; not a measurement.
{"material": "P-6m2 WN(10-10) on P-4m2 HgCdTe₂(001) [zincblende (100)]", "family": "metals on semiconductors and insulators", "design": {"substrate": "HgCdTe2", "film": "WN", "fit": 1}, "method": "One abrupt interface between two stoichiometric slabs in vacuum, at 0 K, with the film strained to the substrate. Indices are on the axes of each space group's standard setting. Each crystal was relaxed beforehand in r²SCAN+rVV10 in VASP. The learned potential PET-MAD ranked its faces and endings, and with D3 chose the arrangement, and but for magnetic metals and some other magnets set the film's thinning and inner displacements and each slab's far face, which DFT holds as they are. r²SCAN+rVV10 in our DFT code (PAW, 480 eV, dipole correction) relaxed up to 6 Å on each side of the interface, and the same atoms of each slab alone, for up to three pairs of endings. The values are those of the pair with the highest work of separation less the cost of its two cuts, which is the potential's less what the bare slabs gain in DFT. Band edges are those of the unstrained bulk crystals in HSE06, plus any spin–orbit shift from r²SCAN in VASP, lined up by the atoms' potentials in each slab's middle, and followed to the interface along any field there.", "check_against_measurements": {"summary": "The barriers were compared with published measurements on 249 pairs, whatever face was measured and with a pair's two barriers related by its measured gap, and were 0.45 eV off for electrons and 0.53 for holes (root mean square), with the largest misses on wide gaps. Their differences between two substrates under one metal beat predicting none, though for electrons only narrowly without the gaps of over 5 eV, but those between two metals on one substrate didn't: they were 0.44 eV off against 0.38, though 70% of those measured at 0.2 eV or more had the right sign. The works were compared with those of 62 pairs, mostly from liquid drops on ceramics or glass and then raised by 28% (the median by which the solid metals' calculated surface energies exceed their liquids' measured surface tensions), and were 0.76 J/m² too high on average, most of all on nitrides, SiC and diamond, and their differences were worse than predicting none (1.04 against 0.54 J/m²). The dipole is unchecked. Where two metals' barriers were calculated to differ by 0.65 eV or more, the measured difference was typically a third of that, so a ranking of metals is the calculation's, and may not hold in real contacts. The 25 electron barriers that were calculated at 0.6 eV or less, with 1.5 eV or more for holes, were 0.5 eV too low on average. About a fifth of the library was added after this comparison: most of its magnets, ordered alloys and semimetals, every crystal of over 24 atoms, and those with Pr, Nd or a noble gas. Eleven electron barriers with those metals, seven of them Cr's, were then 0.77 eV off, or 0.43 without Cr on BN, which was 2.2 eV too low. Three more were stopped unfinished.", "properties": {"electron barrier": {"bar": "missed, with an error in a change of substrate of 0.63 eV, against a bar of 0.40 and 1.31 for predicting no change", "least_change_taken_as_resolved": "0.65 eV"}, "hole barrier": {"bar": "missed, with an error in a change of substrate of 0.80 eV, against a bar of 0.40 and 1.71 for predicting no change", "least_change_taken_as_resolved": "0.8 eV"}}, "failed": {"a barrier's change between two metals on one substrate": "an error of 0.44 eV, against a bar of 0.40 and 0.38 for predicting no change", "work of separation": "an error in a change of 1.04 J/m², against a bar of 0.45 and 0.54 for predicting no change"}}, "warnings": ["Spin–orbit coupling may close or invert HgCdTe₂'s gap, which these edges don't allow for, so they may be out by a few tenths of an eV.", "Under this face, HgCdTe₂'s ordered cell has planes with unlike shares of Hg and Cd, where a random alloy's are alike. So its bare levels and the values belong to this ordering and ending, and needn't be the alloy's.", "HgCdTe₂ is a small ordered cell, which stands for a crystal whose mixed atoms are usually disordered. Its gap and band edges may differ from a random one's by a few tenths of an eV.", "Nothing tests how far the two crystals would react in time, or whether this interface could be grown. Other faces, endings or oxygen contents can give very different values."], "caution": "Some of these results are doubtful; see the notes after them.", "substrate": {"formula": "HgCdTe2", "space_group": "P-4m2", "lattice_lengths_A": [4.609, 4.609, 6.555], "face": "(001)", "cells_in_the_ending": 2, "outer_planes_before_relaxing": "Hg, Te₂ at 1.6 Å", "on_the_relaxed_bare_face": "each element's outermost atom lies at a depth of 0.0 Å for Hg, 0.1 Å for Te and 1.8 Å for Cd", "hse06_gap_eV": 0.43, "r2scan_rvv10_gap_without_spin_orbit_coupling_eV": 0.29, "spin_orbit_coupling_included": true, "bare_ionisation_energy_eV": 5.07, "bare_electron_affinity_eV": 4.64}, "film": {"formula": "WN", "space_group": "P-6m2", "lattice_lengths_A": [2.845, 2.845, 2.888], "face": "(10-10)", "cells_in_the_ending": 1, "outer_planes_before_relaxing": "N, W at 0.8 Å, N at 2.5 Å", "on_the_relaxed_bare_face": "each element's outermost atom lies at a depth of 0.0 Å for N and 0.7 Å for W", "note": "The lattice lengths are the unstrained crystal's, and the bare levels the strained film's.", "bare_work_function_eV": 5.1}, "fit": "5 cells of WN(10-10) on 2 of HgCdTe₂(001), with [1-21-6] along [110], in 42.5 Å² and 82 atoms; the film is strained by +2.5% and +0.9% in the plane and −1.1% along its normal", "values": {"electron_barrier_eV": 0.37, "hole_barrier_eV": 0.06, "work_of_separation_J_per_m2": 0.36, "shortest_distance_across_A": 3.42, "interface_dipole_eV": 0.09}, "standard_errors": {}, "definitions": {"electron_barrier_eV": "The substrate's conduction edge less the Fermi level.", "hole_barrier_eV": "The Fermi level less the substrate's valence edge.", "work_of_separation_J_per_m2": "The energy to part the interface into two relaxed slabs, with the film still strained.", "shortest_distance_across_A": "The shortest distance between an atom of the substrate and one of the film.", "interface_dipole_eV": "How far joining raises the film's levels against the substrate's, from where a common vacuum level puts them."}, "search": ["the learned potential PET-MAD, with D3's dispersion, relaxed 32 placings, and has a work of separation of 0.30 J/m² for this one", "HgCdTe₂(001) is made neutral by a partly filled outer plane, and ends, before relaxing and in 2 cells of its face, in Hg, Te₂ at 1.6 Å", "WN ends, before relaxing and in one cell of its face, in N, W at 0.8 Å, N at 2.5 Å", "HgCdTe₂'s indices are on its ordered cell's axes, and its (001) is the (100) face of its parent zincblende"], "other_endings": [], "bonding": "shortest distance across 3.42 Å (N–Te, the film's atom first); contacts within 1.17 times their covalent radii and 0.7 Å of both atoms' shortest: none", "structure": {"cell_A": [[4.609, 4.609, 0.0], [-4.609, 4.609, 0.0], [0.0, 0.0, 50.4]], "symbols": "Hg Te Te Cd Cd Te Te Hg Hg Te Te Cd Cd Te Te Hg Hg Te Te Cd Cd Te Te Hg Hg Te Te Cd Cd Te Te Hg W N W N W N W N W N W N W N W N W N W N W N W N W N W N W N W N W N W N W N W N W N W N W N W N W N", "substrate_atoms": 32, "positions_from_the_learned_potential_A": [[0.0, 0.0, 6.91], [0.0, 6.58, 7.02], [-0.0, 2.63, 7.03], [-2.3, 6.91, 8.72], [2.3, 6.9, 8.72], [2.32, 4.6, 10.36], [-2.32, 4.6, 10.35], [0.0, 0.0, 12.0], [0.0, 4.61, 12.0], [-0.0, 6.91, 13.65], [0.0, 2.3, 13.65], [-2.3, 6.91, 15.28], [2.3, 6.91, 15.28], [2.3, 4.61, 16.91], [-2.3, 4.61, 16.91], [0.0, 0.0, 18.56], [0.0, 4.61, 18.56], [-0.0, 6.91, 20.2], [0.0, 2.3, 20.2], [-2.3, 6.91, 21.83], [2.3, 6.91, 21.83], [2.3, 4.61, 23.47], [-2.3, 4.61, 23.47], [0.0, 0.0, 25.11], [0.0, 4.61, 25.11], [0.04, 6.9, 26.75], [-0.04, 2.32, 26.75], [2.3, 2.31, 28.3], [-2.31, 2.31, 28.45], [2.64, 4.55, 30.03], [-2.63, 4.68, 30.03], [0.0, 4.61, 30.36], [-2.77, 5.54, 43.49], [-0.0, 0.01, 42.81], [0.46, 1.39, 41.17], [3.22, 5.08, 40.33], [-2.77, 5.53, 38.71], [-0.0, 0.0, 37.91], [0.46, 1.39, 36.26], [3.23, 5.08, 35.51], [-2.76, 5.54, 33.85], [-4.6, 4.61, 33.2], [0.92, 7.38, 43.49], [-0.92, 6.46, 42.81], [-0.46, 7.84, 41.17], [2.3, 2.31, 40.33], [0.92, 7.38, 38.71], [-0.92, 6.46, 37.91], [-0.46, 7.84, 36.26], [2.31, 2.31, 35.5], [0.93, 7.38, 33.87], [-0.91, 6.45, 33.19], [-0.0, 4.61, 43.49], [-1.84, 3.69, 42.81], [-1.39, 5.08, 41.17], [-3.23, 4.16, 40.33], [-0.0, 4.61, 38.71], [-1.85, 3.69, 37.91], [-1.38, 5.08, 36.26], [-3.22, 4.16, 35.51], [0.01, 4.61, 33.87], [-1.84, 3.67, 33.21], [-0.92, 1.85, 43.49], [1.84, 5.54, 42.81], [-2.31, 2.31, 41.17], [0.46, 6.0, 40.33], [-0.92, 1.85, 38.71], [1.84, 5.53, 37.91], [-2.31, 2.31, 36.27], [0.46, 6.0, 35.52], [-0.91, 1.84, 33.87], [1.85, 5.54, 33.21], [2.76, 3.69, 43.49], [0.92, 2.77, 42.81], [1.38, 4.15, 41.17], [-0.46, 3.23, 40.33], [2.76, 3.69, 38.71], [0.92, 2.77, 37.91], [1.38, 4.15, 36.26], [-0.46, 3.23, 35.52], [2.78, 3.68, 33.85], [0.92, 2.76, 33.19]], "relaxed_positions_A": [[0.0, 0.0, 6.91], [0.0, 6.58, 7.02], [-0.0, 2.63, 7.03], [-2.3, 6.91, 8.72], [2.3, 6.9, 8.72], [2.32, 4.6, 10.36], [-2.32, 4.6, 10.35], [0.0, 0.0, 12.0], [0.0, 4.61, 12.0], [0.0, 6.91, 13.65], [0.0, 2.3, 13.65], [-2.3, 6.91, 15.28], [2.3, 6.91, 15.28], [2.3, 4.61, 16.91], [-2.3, 4.61, 16.91], [0.0, 0.0, 18.56], [0.0, 4.61, 18.56], [0.0, 6.91, 20.2], [0.0, 2.3, 20.2], [-2.3, 6.91, 21.83], [2.3, 6.91, 21.83], [2.3, 4.61, 23.47], [-2.3, 4.61, 23.47], [0.0, 0.0, 25.11], [0.0, 4.61, 25.11], [0.03, 6.9, 26.74], [-0.03, 2.32, 26.74], [2.3, 2.31, 28.31], [-2.31, 2.31, 28.43], [2.64, 4.56, 30.04], [-2.64, 4.67, 30.04], [0.0, 4.61, 30.31], [-2.76, 5.53, 43.51], [0.01, 0.01, 42.83], [0.46, 1.39, 41.19], [3.23, 5.08, 40.35], [-2.76, 5.53, 38.73], [0.0, 0.0, 37.93], [0.47, 1.39, 36.27], [3.23, 5.07, 35.52], [-2.77, 5.54, 33.86], [-4.61, 4.61, 33.2], [0.93, 7.38, 43.51], [-0.92, 6.46, 42.83], [-0.46, 7.84, 41.19], [2.31, 2.31, 40.35], [0.93, 7.38, 38.73], [-0.92, 6.46, 37.93], [-0.46, 7.84, 36.27], [2.31, 2.31, 35.51], [0.93, 7.38, 33.88], [-0.91, 6.46, 33.18], [0.01, 4.61, 43.51], [-1.84, 3.69, 42.83], [-1.38, 5.08, 41.19], [-3.22, 4.15, 40.35], [0.0, 4.61, 38.73], [-1.84, 3.69, 37.93], [-1.38, 5.08, 36.28], [-3.22, 4.16, 35.52], [0.0, 4.61, 33.88], [-1.84, 3.67, 33.21], [-0.92, 1.85, 43.51], [1.85, 5.54, 42.83], [-2.3, 2.31, 41.19], [0.47, 6.0, 40.35], [-0.92, 1.85, 38.73], [1.85, 5.53, 37.93], [-2.3, 2.31, 36.28], [0.46, 6.0, 35.53], [-0.93, 1.84, 33.88], [1.84, 5.55, 33.21], [2.77, 3.69, 43.51], [0.93, 2.77, 42.83], [1.39, 4.15, 41.19], [-0.46, 3.23, 40.35], [2.77, 3.69, 38.73], [0.93, 2.77, 37.93], [1.39, 4.15, 36.28], [-0.45, 3.23, 35.53], [2.77, 3.69, 33.86], [0.92, 2.77, 33.18]], "largest_force_eV_per_A": 0.064}, "notes_on_the_results": {"known_limit": "Against measurements of liquid metals on crystals with a gap, this method's works of separation did worse than predicting no change. They are those of ideal, clean faces, and can be many times the measured ones, above all on diamond, SiC and nitrides. ", "warnings": ["HgCdTe₂'s bare levels, and so the dipole, are those of its partly filled plane, and may be far from a real surface's. So may the line-up, where the crystals hardly bond.", "The joined cell has rearranged, moving an atom of Hg in HgCdTe₂ by 1.4 Å, and another search could end elsewhere.", "Alone, the slab of HgCdTe₂ has rearranged, moving an atom of Hg by 1.5 Å, much as in the joined cell. Its bare levels are that slab's, and the work is measured against it."]}, "run_times": ["structure search with the learned potential PET-MAD and D3 (82 atoms): 194 s on 16 vCPUs (AMD EPYC).", "r²SCAN+rVV10 potentials and edges of a bulk crystal in our DFT code (4 atoms): 4 s on 16 vCPUs (AMD EPYC).", "HSE06 band edges of a bulk crystal in our DFT code (4 atoms): 8 s on 16 vCPUs (AMD EPYC).", "r²SCAN+rVV10 relaxation of a slab in our DFT code, 3 runs (32 to 82 atoms): 55 to 242 s each on 16 vCPUs (Intel Xeon).", "r²SCAN+rVV10 single point of a slab in our DFT code, 3 runs (32 to 82 atoms): 59 to 311 s each on 16 vCPUs (Intel Xeon)."]}